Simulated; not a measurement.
{"formula": "Ti4Mn2N", "space_group": "Fd-3m", "property": "magnetic ground state among collinear orders", "method": {"name": "r²SCAN", "program": "dft", "known_error": "On metals of V to Ni other than oxides and halides in our tests, it told rightly whether a magnet has a net moment or is an antiferromagnet in 82 of 96, made strong magnets' net moments 14% too large on average, and gave moments to 13 of 22 that have no magnetic order. Its competing phases and elements may have used any of our builds. Put on one zero, their energies agreed within 0.13 meV per atom in nine of ten, but about one magnetic run in fifty ended in another state."}, "notes": ["The moments are spins alone, and a site's is that within a sphere whose radius is about 0.4 of its atom's shortest bond.", "A label such as Ti1 counts that element's sites, in the structure's order.", "The polarisation is averaged over about 0.1 eV.", "Moments that are too large can reverse the polarisation's sign, as they do in iron.", "In our tests r²SCAN made most magnetic metals' net moments too large, a few by over half. A weak moment can be several times too large, and even a large one may not be real."], "caution": "Some of these results are doubtful; see the notes after them.", "structure": {"origin_choice": 2, "cell": {"a": 11.491}, "sites": [["Ti", "16c", 0, 0, 0], ["Ti", "48f", 0.4415, 0.125, 0.125], ["Mn", "32e", 0.2093, 0.2093, 0.2093], ["N", "16d", 0.5, 0.5, 0.5]], "relaxed_in": "r²SCAN", "starting_structure": "a guess, made by putting other elements into a known structure and scaling its cell"}, "values": {"magnetic_order": "ferrimagnetic", "kind_of_order_is_decided_in_this_method": true, "net_moment_μB_per_formula_unit": 2.63, "magnetisation_T": 0.32, "site_moments_μB": {"Ti1": -0.74, "Ti2": -0.42, "Mn": 2.8, "N": 0.09}, "spin_polarisation_at_fermi_level_percent": 1, "list_of_orders": [{"order": "parallel spins on Mn with Ti1 opposed", "energy_meV_per_magnetic_atom": 0}, {"order": "spins opposed in half of the Mn–Mn pairs at 2.74 Å and 3/4 at 4.99 Å", "energy_meV_per_magnetic_atom": 74}, {"order": "spins opposed in 2/3 of the Mn–Mn pairs at 2.74 Å and 2/3 at 4.99 Å", "energy_meV_per_magnetic_atom": 76}, {"order": "spins opposed in 2/3 of the Mn–Mn pairs at 2.74 Å and all at 4.99 Å", "energy_meV_per_magnetic_atom": 81}]}, "ground_state": {"method": "r²SCAN", "program": "dft", "energy_above_hull_meV_per_atom": 34}, "notes_on_the_results": {"notes": ["By their coarse meshes of k-points, the list's energies can be several meV off.", "The pairs that N bridges at over 140° are Ti–N–Ti at 4.28 Å (180°), all parallel.", "This is the lowest state found from 12 collinear starts. The list's distances and energies, per Mn, are from rougher runs with fewer k-points, on the structure relaxed from parallel spins. With the two compared states relaxed and with the full k-points, the best other state whose large spins aren't parallel lies 71 meV per Mn higher. The list leaves out further states, from +94 up.", "It isn't a half-metal: the majority spin has a gap of 0.06 eV, but the Fermi level lies 0.14 eV above it."]}}